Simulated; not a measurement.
{"formula": "FrCeAuS3", "space_group": "Cmcm", "property": "effective masses", "method": {"name": "r²SCAN+rVV10 without spin–orbit coupling or phonons, as the bare bands' conductivity masses, averaged over each edge's carriers at 300 K", "program": "The DFT code and BoltzTraP2 26.3.1"}, "notes": ["A carrier's mass is the harmonic mean over directions.", "The distance to the next band is the least at one k-point, among the states within 0.1 eV of the edge.", "Spin–orbit coupling on its heavy atoms can change the masses markedly.", "Values are capped at 50 mₑ. A heavier mass is only rough, and the interpolation's noise can make it far too light.", "Coordinates of k are in the reciprocal axes of the conventional cell.", "The remaining notes are on the crystal's structure and ground state.", "Nearly all the compounds of Fr from which the hull is built are copies of like elements' compounds, so a missing competing phase is likelier than usual.", "r²SCAN leaves the 4f electron of trivalent Ce at the Fermi level, which can make an insulator a metal. A partly filled 4f shell has several states in r²SCAN, and a calculation can end in one that is up to 0.1 eV per atom above the lowest.", "With spin–orbit coupling a gap in r²SCAN+rVV10 is usually too narrow, so it needn't be nearer the real one than the gap without."], "caution": "Some of these results are doubtful; see the notes after them.", "values": {"electron_mass_mₑ": 35, "electron_masses_by_direction_mₑ": {"along a": 14, "along c": "over 50", "along b": "over 50"}, "electron_density_of_states_mass_mₑ": 34, "effective_density_of_conduction_states_at_300_K_per_cm3": 5e+21, "conduction_bottom_at": "zone-boundary point k = (0.5, 0.5, 0)", "distance_to_the_next_conduction_band_eV": 0.0, "hole_mass_mₑ": 1.7, "hole_masses_by_direction_mₑ": {"along a": 0.79, "along c": 2.8, "along b": 6.7}, "hole_density_of_states_mass_mₑ": 3.7, "effective_density_of_valence_states_at_300_K_per_cm3": 1.8e+20, "valence_top_at": "zone-boundary point k = (0, 1, 0)", "distance_to_the_next_valence_band_eV": 0.0}, "structure": {"cell": {"a": 4.125, "b": 15.517, "c": 10.467}, "sites": [["Fr", "4c", 0, 0.2591, 0.25], ["Au", "4c", 0, 0.5487, 0.25], ["Ce", "4a", 0, 0, 0], ["S", "4c", 0, 0.9461, 0.25], ["S", "8f", 0, 0.3844, 0.541]], "relaxed_in": "r²SCAN+rVV10", "starting_structure": "a guess, made by putting other elements into a structure that a learned potential had relaxed, and scaling its cell"}, "ground_state": {"method": "r²SCAN+rVV10", "program": "dft", "energy_above_hull_meV_per_atom": 0, "magnetic_order": "none"}, "notes_on_the_results": {"notes": ["The conduction band comes within 0.02 eV of its bottom at the zone-boundary point k = (0, 1, 0) too.", "Electrons, whose edge lies at the zone-boundary point k = (0.5, 0.5, 0): 13.5 mₑ along a, 89 along c and 1400 along b, with a harmonic mean of 34.8. Their band comes within 0.02 eV of that edge at the zone-boundary point k = (0, 1, 0), where the gap counts as direct. Their density-of-states mass, with all bands and valleys, is 34.2 mₑ. At the edge's own wavevector, the next band lies 0.01 eV higher. Among the states within 0.1 eV of the edge, that vertical distance falls to zero.", "HSE06 puts a band edge in another valley, so the masses may differ from these.", "The gap of these bands, 0.92 eV, is well under HSE06's with spin–orbit coupling, 1.56, so their edges may be other states than the real ones, or have other shapes.", "The conduction band may be cerium's 4f, which r²SCAN misplaces.", "The remaining notes are on the crystal's structure and ground state.", "At its size, the gap in r²SCAN+rVV10 is typically 20 to 40% too narrow, by our tests, and can be under half the real one.", "Its Ce comes out tetravalent, with no moment, which is doubtful in a compound without N, O, F or Cl: in our tests Ce was trivalent in all 30 such compounds that had a gap and a measured structure, though most of their formulas ask for that. So the real crystal, if it exists, may have moments on Ce, and then a narrower gap or none, whatever the method's usual error."], "on_the_method": {"known_error": "We have no test on bands as narrow as its electrons', whose masses depend strongly on the functional, and whose real carriers often hop as small polarons."}}, "run_times": {"this_property": ["r²SCAN+rVV10 single point with band energies, 6 runs (12 atoms, 80 k-points): from 40 s (bands at 42 k-points) to 1.9 min (bands at 254 k-points) on 16 vCPUs (Intel Xeon), summing to 7.1 min.", "r²SCAN+rVV10 single point with band energies (12 atoms, 80 k-points, bands at 1 k-point): 93 s on 4 vCPUs (Intel Xeon).", "BoltzTraP2, band interpolation and Boltzmann transport (12 atoms, 18 bands, 591 irreducible k-points): 18 s on 4 vCPUs (AMD EPYC).", "Together these used 2.0 vCPU-hours."]}}